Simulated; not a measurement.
{"material": "Fm-3m HfO₂(110) on P-4m2 AlInP₂(100) [zincblende (110)]", "family": "junctions of semiconductors and insulators", "design": {"substrate": "AlInP2", "film": "HfO2 Fm-3m", "fit": 1}, "method": "One abrupt interface between two stoichiometric slabs in vacuum, at 0 K, with the film strained to the substrate. Indices are on the axes of each space group's standard setting. Each crystal was relaxed beforehand in r²SCAN+rVV10 in VASP. The learned potential PET-MAD ranked its faces and endings, and with D3 chose the arrangement, and but for magnetic metals and some other magnets set the film's thinning and inner displacements and each slab's far face, which DFT holds as they are. r²SCAN+rVV10 in our DFT code (PAW, 480 eV, dipole correction) relaxed up to 6 Å on each side of the interface, and the same atoms of each slab alone, for up to three pairs of endings. The values are those of the pair with the highest work of separation less the cost of its two cuts, which is the potential's less what the bare slabs gain in DFT. Band edges are those of the unstrained bulk crystals in HSE06, plus any spin–orbit shift from r²SCAN in VASP, lined up by the atoms' potentials in each slab's middle, and followed to the interface along any field there.", "check_against_measurements": {"summary": "The valence offsets were compared with published measurements on 103 pairs, whatever face was measured, and the conduction offsets on 40, many of them derived from measured gaps. They were 0.91 and 0.93 eV off (root mean square). Half of the valence offsets were within 0.38 eV, but 19 missed by over 1 eV, and the worst by 3.9 eV. Sorted afterwards, those with a face that is said to be made neutral by a partly filled plane, or with a warning of a field, did no better than predicting no change, and those with a gap of over 6 eV were about 1.2 eV off. The work and the dipole are unchecked. About a fifth of the library was added after this comparison: most of its magnets, ordered alloys and semimetals, every crystal of over 24 atoms, and those with Pr, Nd or a noble gas.", "properties": {"valence offset": {"bar": "missed, with a mean error in a change of 0.92 eV, against a bar of 0.35 and 1.76 for predicting no change", "least_change_taken_as_resolved": "0.95 eV"}, "conduction offset": {"bar": "missed, with a mean error in a change of 0.70 eV, against a bar of 0.35 and 1.42 for predicting no change", "least_change_taken_as_resolved": "0.95 eV"}}}, "known_limit": "Our DFT code often warns that a k-mesh, which is shifted off Γ, lacks the crystal's symmetry. For 107 bulk crystals with that warning, the HSE06 gaps were within 0.1 eV of VASP's. Its effect on the slabs is untested.", "warnings": ["Under this face, AlInP₂'s ordered cell has planes with unlike shares of In and Al, where a random alloy's are alike. So its bare levels and the values belong to this ordering and ending, and needn't be the alloy's.", "AlInP₂ is a small ordered cell, which stands for a crystal whose mixed atoms are usually disordered. Its gap and band edges may differ from a random one's by a few tenths of an eV.", "Nothing tests how far the two crystals would react in time, or whether this interface could be grown. Other faces, endings or oxygen contents can give very different values."], "caution": "Some of these results are doubtful; see the notes after them.", "substrate": {"formula": "AlInP2", "space_group": "P-4m2", "lattice_lengths_A": [4.0, 4.0, 5.688], "face": "(100)", "cells_in_the_ending": 1, "outer_planes_before_relaxing": "AlP, InP at 2.0 Å", "on_the_relaxed_bare_face": "each element's outermost atom lies at a depth of 0.0 Å for P, 0.7 Å for Al and 2.1 Å for In", "hse06_gap_eV": 2.19, "r2scan_rvv10_gap_without_spin_orbit_coupling_eV": 1.84, "spin_orbit_coupling_included": true, "bare_ionisation_energy_eV": 5.94, "bare_electron_affinity_eV": 3.76}, "film": {"formula": "HfO2", "space_group": "Fm-3m", "lattice_lengths_A": [5.038, 5.038, 5.038], "face": "(110)", "cells_in_the_ending": 1, "outer_planes_before_relaxing": "HfO₂, HfO₂ at 1.8 Å", "on_the_relaxed_bare_face": "each element's outermost atom lies at a depth of 0.0 Å for O and 0.8 Å for Hf", "note": "The lattice lengths are the unstrained crystal's, and the bare levels the strained film's.", "hse06_gap_eV": 5.43, "r2scan_rvv10_gap_without_spin_orbit_coupling_eV": 4.29, "spin_orbit_coupling_included": true, "bare_ionisation_energy_eV": 7.36, "bare_electron_affinity_eV": 1.92}, "fit": "4 cells of HfO₂(110) on 3 of AlInP₂(100), with [1-10] along [011], in 68.2 Å² and 192 atoms; the film is strained by −2.2% and −2.8% in the plane and +2.4% along its normal", "values": {"valence_offset_eV": -3.18, "conduction_offset_eV": 0.07, "work_of_separation_J_per_m2": 1.36, "shortest_distance_across_A": 1.71, "interface_dipole_eV": -1.76, "alignment": "between types I and II, as the two conduction edges are nearly level"}, "standard_errors": {}, "definitions": {"valence_offset_eV": "The film's valence edge less the substrate's.", "conduction_offset_eV": "The film's conduction edge less the substrate's.", "work_of_separation_J_per_m2": "The energy to part the interface into two relaxed slabs, with the film still strained.", "shortest_distance_across_A": "The shortest distance between an atom of the substrate and one of the film.", "interface_dipole_eV": "How far joining raises the film's levels against the substrate's, from where a common vacuum level puts them."}, "search": ["the learned potential PET-MAD, with D3's dispersion, relaxed 32 placings of 2 pairs of endings, and has a work of separation of 1.50 J/m² for this one", "AlInP₂ ends, before relaxing and in one cell of its face, in AlP, InP at 2.0 Å", "HfO₂ ends, before relaxing and in one cell of its face, in HfO₂, HfO₂ at 1.8 Å", "AlInP₂'s indices are on its ordered cell's axes, and its (100) is the (110) face of its parent zincblende"], "other_endings": ["in the same DFT with AlInP₂ ending in InP, AlP at 2.0 Å, which ranks 0.54 J/m² behind: valence offset −2.46 eV, conduction offset +0.79 eV, dipole −0.88 eV and work of separation 0.82 J/m², with a bare ionisation energy of 5.78 eV for AlInP₂ and O–In nearest across (its joined cell's furthest atom, of O, moved 1.48 Å; less sure, for a rearranged joined cell and the start of a reaction or of mixing)"], "bonding": "shortest distance across 1.71 Å (O–Al, the film's atom first); contacts within 1.17 times their covalent radii and 0.7 Å of both atoms' shortest: O–Al 2.9 per nm² at 1.71–1.76 Å, Hf–P 2.9 per nm² at 2.72–2.75 Å", "structure": {"cell_A": [[4.0, 5.688, 0.0], [-7.999, 5.688, 0.0], [0.0, 0.0, 53.76]], "symbols": "In P Al P In P Al P In P Al P In P Al P In P Al P In P Al P In P Al P In P Al P In P Al P In P Al P In P Al P In P Al P In P Al P In P Al P In P Al P Hf O O Hf O O Hf O O Hf O O Hf O O Hf O O Hf O O Hf O O Hf O O Hf O O Hf O O Hf O O Hf O O Hf O O Hf O O Hf O O Hf O O Hf O O Hf O O Hf O O Hf O O Hf O O Hf O O Hf O O Hf O O Hf O O Hf O O Hf O O Hf O O Hf O O Hf O O Hf O O Hf O O Hf O O Hf O O Hf O O Hf O O Hf O O Hf O O Hf O O Hf O O Hf O O Hf O O Hf O O", "substrate_atoms": 60, "positions_from_the_learned_potential_A": [[-4.01, 5.27, 7.83], [-2.0, 9.63, 7.24], [-2.0, 8.51, 9.33], [-4.0, 7.22, 9.38], [-4.0, 5.67, 11.42], [-2.0, 9.79, 11.38], [-2.0, 8.53, 13.39], [-4.0, 7.24, 13.39], [-4.0, 5.69, 15.39], [-2.0, 9.83, 15.39], [-2.0, 8.53, 17.39], [-4.0, 7.24, 17.39], [-4.0, 5.69, 19.39], [-2.0, 9.83, 19.39], [-2.02, 8.47, 21.36], [-4.04, 7.18, 21.45], [-4.08, 5.58, 23.53], [-2.06, 9.72, 23.32], [-2.08, 8.39, 25.3], [-4.12, 7.08, 25.61], [-4.01, 10.95, 7.83], [1.99, 3.94, 7.24], [-6.0, 8.51, 9.33], [-0.0, 1.53, 9.38], [-4.0, 11.36, 11.42], [2.0, 4.11, 11.38], [-6.0, 8.53, 13.39], [0.0, 1.55, 13.39], [0.0, 0.0, 15.39], [2.0, 4.14, 15.39], [-6.0, 8.53, 17.39], [0.0, 1.55, 17.39], [0.0, 0.0, 19.39], [2.0, 4.14, 19.39], [-6.01, 8.51, 21.36], [-0.0, 1.53, 21.38], [-7.98, 5.68, 23.45], [1.99, 4.19, 23.31], [-6.07, 8.16, 24.89], [-0.08, 1.51, 25.43], [-0.01, 5.27, 7.83], [-2.0, 3.94, 7.24], [-2.0, 2.82, 9.33], [-0.0, 7.22, 9.38], [0.0, 5.67, 11.42], [-2.0, 4.11, 11.38], [-2.0, 2.84, 13.39], [0.0, 7.24, 13.39], [0.0, 5.69, 15.39], [-2.0, 4.14, 15.39], [-2.0, 2.84, 17.39], [0.0, 7.24, 17.39], [0.0, 5.69, 19.39], [-2.0, 4.14, 19.39], [-1.98, 2.85, 21.37], [0.02, 7.24, 21.42], [0.04, 5.81, 23.58], [-1.95, 4.28, 23.24], [-1.89, 3.02, 25.2], [0.14, 7.4, 25.58], [-0.91, 4.24, 46.25], [-0.92, 2.12, 46.51], [-6.89, 6.36, 46.52], [0.09, 1.4, 44.8], [-5.91, 7.8, 44.64], [2.08, 6.38, 44.64], [1.1, 7.08, 42.75], [-0.88, 2.09, 42.82], [-6.91, 6.37, 42.82], [0.09, 1.4, 40.99], [-3.89, 10.63, 40.99], [0.08, 3.54, 40.99], [1.09, 7.08, 39.17], [-0.89, 2.1, 39.17], [-6.92, 6.38, 39.17], [0.09, 1.4, 37.35], [-3.89, 10.63, 37.35], [2.08, 6.38, 37.35], [1.09, 7.08, 35.52], [-0.89, 2.1, 35.52], [-6.92, 6.38, 35.52], [0.09, 1.4, 33.7], [-3.89, 10.63, 33.7], [2.08, 6.38, 33.7], [1.15, 7.05, 31.93], [-0.88, 2.07, 31.78], [-6.88, 6.37, 31.99], [-0.06, 1.49, 29.89], [-3.91, 10.8, 30.1], [1.91, 6.27, 30.02], [0.97, 6.91, 28.2], [-1.27, 2.29, 28.38], [-6.94, 6.47, 28.14], [-4.91, 7.09, 46.25], [-4.92, 4.96, 46.51], [-2.89, 3.51, 46.52], [-3.91, 4.24, 44.8], [-1.91, 4.96, 44.64], [-1.92, 9.23, 44.64], [-2.9, 9.93, 42.75], [-4.88, 4.93, 42.82], [-2.91, 3.53, 42.82], [-3.91, 4.24, 40.99], [0.11, 7.79, 40.99], [-3.92, 6.38, 40.99], [-2.91, 9.93, 39.17], [-4.89, 4.94, 39.17], [-2.92, 3.54, 39.17], [-3.91, 4.24, 37.35], [0.11, 7.79, 37.35], [-1.92, 9.23, 37.35], [-2.91, 9.93, 35.52], [-4.89, 4.94, 35.52], [-2.92, 3.54, 35.52], [-3.91, 4.24, 33.7], [0.11, 7.79, 33.7], [-1.92, 9.23, 33.7], [-2.95, 9.96, 31.9], [-4.89, 4.97, 31.76], [-2.92, 3.51, 31.92], [-3.98, 4.31, 30.1], [0.19, 8.0, 29.81], [-2.08, 9.1, 29.93], [-2.85, 10.12, 28.28], [-4.78, 4.96, 28.36], [-1.72, 4.18, 26.49], [1.09, 7.09, 46.25], [1.08, 4.96, 46.51], [-4.89, 9.2, 46.52], [2.09, 4.24, 44.8], [-3.91, 10.64, 44.64], [0.08, 3.54, 44.64], [-0.9, 4.24, 42.75], [1.12, 4.93, 42.82], [-4.91, 9.22, 42.82], [2.09, 4.24, 40.99], [-5.89, 7.79, 40.99], [2.08, 6.38, 40.99], [-0.91, 4.24, 39.17], [1.11, 4.94, 39.17], [-4.92, 9.23, 39.17], [2.09, 4.24, 37.35], [-5.89, 7.79, 37.35], [0.08, 3.54, 37.35], [-0.91, 4.24, 35.52], [1.11, 4.94, 35.52], [-4.92, 9.23, 35.52], [2.09, 4.24, 33.7], [-5.89, 7.79, 33.7], [0.08, 3.54, 33.7], [-0.87, 4.19, 31.89], [1.14, 4.91, 31.94], [-4.9, 9.2, 31.79], [2.16, 4.18, 29.96], [-6.01, 7.71, 30.06], [0.13, 3.64, 30.04], [-0.87, 4.36, 28.21], [1.1, 4.91, 28.03], [-4.64, 9.04, 28.37], [-2.91, 9.93, 46.25], [-2.92, 7.81, 46.51], [-0.89, 6.36, 46.52], [-1.91, 7.09, 44.8], [0.09, 7.8, 44.64], [-3.92, 6.38, 44.64], [-4.9, 7.08, 42.75], [-2.88, 7.78, 42.82], [-0.91, 6.37, 42.82], [-1.91, 7.08, 40.99], [-1.89, 4.94, 40.99], [-1.92, 9.23, 40.99], [-4.91, 7.08, 39.17], [-2.89, 7.79, 39.17], [-0.92, 6.38, 39.17], [-1.91, 7.08, 37.35], [-1.89, 4.94, 37.35], [-3.92, 6.38, 37.35], [-4.91, 7.08, 35.52], [-2.89, 7.79, 35.52], [-0.92, 6.38, 35.52], [-1.91, 7.08, 33.7], [-1.89, 4.94, 33.7], [-3.92, 6.38, 33.7], [-4.94, 7.12, 31.91], [-2.84, 7.77, 31.94], [-0.85, 6.35, 31.73], [-1.82, 7.07, 30.12], [-2.03, 4.8, 29.92], [-3.81, 6.64, 29.92], [-5.02, 7.02, 28.29], [-2.44, 9.48, 26.55], [-1.07, 6.46, 28.31]], "relaxed_positions_A": [[-4.01, 5.27, 7.83], [-2.0, 9.63, 7.24], [-2.0, 8.51, 9.33], [-4.0, 7.22, 9.38], [-4.0, 5.67, 11.42], [-2.0, 9.79, 11.38], [-2.0, 8.53, 13.39], [-4.0, 7.24, 13.39], [-4.0, 5.69, 15.39], [-2.0, 9.83, 15.39], [-2.0, 8.53, 17.39], [-4.0, 7.24, 17.39], [-4.0, 5.69, 19.39], [-2.0, 9.83, 19.39], [-2.02, 8.48, 21.36], [-4.04, 7.19, 21.46], [-4.08, 5.6, 23.5], [-2.06, 9.73, 23.35], [-2.07, 8.38, 25.3], [-4.13, 7.07, 25.65], [-4.01, 10.95, 7.83], [1.99, 3.94, 7.24], [-6.0, 8.51, 9.33], [-0.0, 1.53, 9.38], [-4.0, 11.36, 11.42], [2.0, 4.11, 11.38], [-6.0, 8.53, 13.39], [0.0, 1.55, 13.39], [0.0, 0.0, 15.39], [2.0, 4.14, 15.39], [-6.0, 8.53, 17.39], [0.0, 1.55, 17.39], [0.0, 0.0, 19.39], [2.0, 4.14, 19.39], [-6.02, 8.52, 21.36], [-0.0, 1.53, 21.4], [-7.98, 5.7, 23.46], [1.99, 4.18, 23.34], [-6.1, 8.17, 24.93], [-0.09, 1.5, 25.5], [-0.01, 5.27, 7.83], [-2.0, 3.94, 7.24], [-2.0, 2.82, 9.33], [-0.0, 7.22, 9.38], [0.0, 5.67, 11.42], [-2.0, 4.11, 11.38], [-2.0, 2.84, 13.39], [0.0, 7.24, 13.39], [0.0, 5.69, 15.39], [-2.0, 4.14, 15.39], [-2.0, 2.84, 17.39], [0.0, 7.24, 17.39], [0.0, 5.69, 19.39], [-2.0, 4.14, 19.39], [-1.98, 2.86, 21.37], [0.03, 7.24, 21.43], [0.05, 5.81, 23.55], [-1.96, 4.29, 23.25], [-1.89, 3.02, 25.2], [0.14, 7.39, 25.6], [-0.89, 4.23, 46.27], [-0.9, 2.1, 46.52], [-6.87, 6.34, 46.53], [0.11, 1.38, 44.82], [-5.89, 7.78, 44.66], [2.09, 6.37, 44.65], [1.12, 7.07, 42.77], [-0.86, 2.07, 42.84], [-6.89, 6.36, 42.83], [0.11, 1.38, 41.01], [-3.87, 10.61, 41.01], [0.1, 3.52, 41.01], [1.11, 7.07, 39.19], [-0.87, 2.08, 39.19], [-6.9, 6.37, 39.19], [0.11, 1.38, 37.36], [-3.87, 10.61, 37.36], [2.1, 6.37, 37.36], [1.11, 7.07, 35.54], [-0.87, 2.08, 35.54], [-6.9, 6.37, 35.54], [0.11, 1.38, 33.71], [-3.87, 10.61, 33.71], [2.1, 6.37, 33.71], [1.18, 7.03, 31.89], [-0.83, 2.04, 31.79], [-6.83, 6.33, 32.06], [-0.06, 1.49, 29.85], [-3.89, 10.81, 30.14], [1.92, 6.25, 30.03], [0.96, 6.89, 28.14], [-1.3, 2.3, 28.42], [-6.93, 6.46, 28.16], [-4.89, 7.07, 46.27], [-4.9, 4.95, 46.52], [-2.87, 3.5, 46.53], [-3.89, 4.23, 44.82], [-1.89, 4.94, 44.66], [-1.91, 9.21, 44.65], [-2.88, 9.91, 42.77], [-4.86, 4.92, 42.84], [-2.89, 3.51, 42.83], [-3.89, 4.22, 41.01], [0.13, 7.77, 41.01], [-3.9, 6.37, 41.01], [-2.89, 9.91, 39.19], [-4.87, 4.93, 39.19], [-2.9, 3.52, 39.19], [-3.89, 4.22, 37.36], [0.13, 7.77, 37.36], [-1.9, 9.21, 37.36], [-2.89, 9.91, 35.54], [-4.87, 4.93, 35.54], [-2.9, 3.52, 35.54], [-3.89, 4.22, 33.71], [0.13, 7.77, 33.71], [-1.9, 9.21, 33.71], [-2.93, 9.95, 31.88], [-4.85, 4.94, 31.76], [-2.88, 3.48, 31.95], [-3.96, 4.28, 30.09], [0.21, 7.98, 29.85], [-2.07, 9.09, 29.96], [-2.84, 10.11, 28.29], [-4.77, 4.96, 28.39], [-1.76, 4.18, 26.52], [1.11, 7.07, 46.27], [1.1, 4.95, 46.52], [-4.87, 9.19, 46.53], [2.11, 4.23, 44.82], [-3.89, 10.63, 44.66], [0.09, 3.52, 44.65], [-0.88, 4.22, 42.77], [1.14, 4.92, 42.84], [-4.89, 9.2, 42.83], [2.11, 4.22, 41.01], [-5.87, 7.77, 41.01], [2.1, 6.37, 41.01], [-0.89, 4.22, 39.19], [1.13, 4.93, 39.19], [-4.9, 9.21, 39.19], [2.11, 4.22, 37.36], [-5.87, 7.77, 37.36], [0.1, 3.52, 37.36], [-0.89, 4.22, 35.54], [1.13, 4.93, 35.54], [-4.9, 9.21, 35.54], [2.11, 4.22, 33.71], [-5.87, 7.77, 33.71], [0.1, 3.52, 33.71], [-0.85, 4.17, 31.87], [1.16, 4.89, 31.97], [-4.87, 9.19, 31.81], [2.18, 4.17, 29.95], [-6.02, 7.69, 30.1], [0.15, 3.64, 30.05], [-0.87, 4.35, 28.19], [1.11, 4.9, 28.02], [-4.63, 9.03, 28.42], [-2.89, 9.92, 46.27], [-2.9, 7.79, 46.52], [-0.87, 6.34, 46.53], [-1.89, 7.07, 44.82], [0.11, 7.78, 44.66], [-3.9, 6.37, 44.65], [-4.88, 7.07, 42.77], [-2.86, 7.76, 42.84], [-0.89, 6.36, 42.83], [-1.89, 7.07, 41.01], [-1.87, 4.93, 41.01], [-1.9, 9.21, 41.01], [-4.89, 7.07, 39.19], [-2.87, 7.77, 39.19], [-0.9, 6.37, 39.19], [-1.89, 7.07, 37.36], [-1.87, 4.93, 37.36], [-3.9, 6.37, 37.36], [-4.89, 7.07, 35.54], [-2.87, 7.77, 35.54], [-0.9, 6.37, 35.54], [-1.89, 7.07, 33.71], [-1.87, 4.93, 33.71], [-3.9, 6.37, 33.71], [-4.92, 7.11, 31.88], [-2.82, 7.74, 31.97], [-0.83, 6.33, 31.75], [-1.81, 7.05, 30.13], [-2.02, 4.8, 29.95], [-3.79, 6.65, 29.92], [-5.01, 7.0, 28.26], [-2.41, 9.43, 26.6], [-1.05, 6.44, 28.33]], "largest_force_eV_per_A": 0.041}, "notes_on_the_results": {"warnings": ["In the slab of HfO₂, the elements' potentials have shifted from the bulk's by amounts that differ by 0.29 eV, and their mean places its edges.", "The joined cell has rearranged, moving an atom of O in HfO₂ by 2.4 Å, and another search could end elsewhere.", "The crystals have begun to react or mix, and the values include that. These atoms have lost at least half of their shortest bonds to their own crystal, and are bonded to the other: 2 O of HfO₂ (from Hf to Al)."]}, "run_times": ["structure search with the learned potential PET-MAD and D3 (192 atoms): 595 s on 16 vCPUs (AMD EPYC).", "r²SCAN+rVV10 potentials and edges of a bulk crystal in our DFT code, 2 runs (3 to 4 atoms): 5 to 7 s each on 16 vCPUs (AMD EPYC, Intel Xeon).", "HSE06 band edges of a bulk crystal in our DFT code, 2 runs (3 to 4 atoms): 7 to 8 s each on 16 vCPUs (AMD EPYC, Intel Xeon).", "r²SCAN+rVV10 relaxation of a slab in our DFT code, 5 runs (60 to 192 atoms): 26 to 2,036 s each on 16 vCPUs (AMD EPYC, Intel Xeon).", "r²SCAN+rVV10 single point of a slab in our DFT code, 5 runs (60 to 192 atoms): 25 to 584 s each on 16 vCPUs (AMD EPYC, Intel Xeon)."]}